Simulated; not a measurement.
{"material": "P4/mmm TiAl(110) on I4₁/amd ZrSiO₄(100)", "family": "metals on semiconductors and insulators", "design": {"substrate": "ZrSiO4", "film": "TiAl", "fit": 1}, "method": "One abrupt interface between two stoichiometric slabs in vacuum, at 0 K, with the film strained to the substrate. Indices are on the axes of each space group's standard setting. Each crystal was relaxed beforehand in r²SCAN+rVV10 in VASP. The learned potential PET-MAD ranked its faces and endings, and with D3 chose the arrangement, and but for magnetic metals and some other magnets set the film's thinning and inner displacements and each slab's far face, which DFT holds as they are. r²SCAN+rVV10 in our DFT code (PAW, 480 eV, dipole correction) relaxed up to 6 Å on each side of the interface, and the same atoms of each slab alone, for up to three pairs of endings. The values are those of the pair with the highest work of separation less the cost of its two cuts, which is the potential's less what the bare slabs gain in DFT. Band edges are those of the unstrained bulk crystals in HSE06, plus any spin–orbit shift from r²SCAN in VASP, lined up by the atoms' potentials in each slab's middle, and followed to the interface along any field there.", "check_against_measurements": {"summary": "The barriers were compared with published measurements on 249 pairs, whatever face was measured and with a pair's two barriers related by its measured gap, and were 0.45 eV off for electrons and 0.53 for holes (root mean square), with the largest misses on wide gaps. Their differences between two substrates under one metal beat predicting none, though for electrons only narrowly without the gaps of over 5 eV, but those between two metals on one substrate didn't: they were 0.44 eV off against 0.38, though 70% of those measured at 0.2 eV or more had the right sign. The works were compared with those of 62 pairs, mostly from liquid drops on ceramics or glass and then raised by 28% (the median by which the solid metals' calculated surface energies exceed their liquids' measured surface tensions), and were 0.76 J/m² too high on average, most of all on nitrides, SiC and diamond, and their differences were worse than predicting none (1.04 against 0.54 J/m²). The dipole is unchecked. Where two metals' barriers were calculated to differ by 0.65 eV or more, the measured difference was typically a third of that, so a ranking of metals is the calculation's, and may not hold in real contacts. The 25 electron barriers that were calculated at 0.6 eV or less, with 1.5 eV or more for holes, were 0.5 eV too low on average. About a fifth of the library was added after this comparison: most of its magnets, ordered alloys and semimetals, every crystal of over 24 atoms, and those with Pr, Nd or a noble gas. Eleven electron barriers with those metals, seven of them Cr's, were then 0.77 eV off, or 0.43 without Cr on BN, which was 2.2 eV too low. Three more were stopped unfinished.", "properties": {"electron barrier": {"bar": "missed, with an error in a change of substrate of 0.63 eV, against a bar of 0.40 and 1.31 for predicting no change", "least_change_taken_as_resolved": "0.65 eV"}, "hole barrier": {"bar": "missed, with an error in a change of substrate of 0.80 eV, against a bar of 0.40 and 1.71 for predicting no change", "least_change_taken_as_resolved": "0.8 eV"}}, "failed": {"a barrier's change between two metals on one substrate": "an error of 0.44 eV, against a bar of 0.40 and 0.38 for predicting no change", "work of separation": "an error in a change of 1.04 J/m², against a bar of 0.45 and 0.54 for predicting no change"}}, "known_limit": "Against measurements of liquid metals on crystals with a gap, this method's works of separation did worse than predicting no change. They are those of ideal, clean faces, and can be many times the measured ones, above all on diamond, SiC and nitrides.", "warnings": ["Nothing tests how far the two crystals would react in time, or whether this interface could be grown. Other faces, endings or oxygen contents can give very different values."], "substrate": {"formula": "ZrSiO4", "space_group": "I4_1/amd", "lattice_lengths_A": [6.605, 6.605, 5.99], "face": "(100)", "cells_in_the_ending": 1, "outer_planes_before_relaxing": "O₂, Zr₂Si₂O₄ at 1.2 Å, O₂ at 2.4 Å", "on_the_relaxed_bare_face": "each element's outermost atom lies at a depth of 0.0 Å for O, 1.1 Å for Si and 1.2 Å for Zr", "hse06_gap_eV": 6.49, "r2scan_rvv10_gap_without_spin_orbit_coupling_eV": 5.27, "spin_orbit_coupling_included": true, "bare_ionisation_energy_eV": 9.01, "bare_electron_affinity_eV": 2.52}, "film": {"formula": "TiAl", "space_group": "P4/mmm", "lattice_lengths_A": [2.806, 2.806, 4.061], "face": "(110)", "cells_in_the_ending": 1, "outer_planes_before_relaxing": "TiAl, TiAl at 2.0 Å", "on_the_relaxed_bare_face": "each element's outermost atom lies at a depth of 0.0 Å for Al and 0.0 Å for Ti", "note": "The lattice lengths are the unstrained crystal's, and the bare levels the strained film's.", "bare_work_function_eV": 4.23}, "fit": "5 cells of TiAl(110) on 2 of ZrSiO₄(100), with [1-1-2] along [01-1], in 79.1 Å² and 204 atoms; the film is strained by +3.2% and −4.8% in the plane and +0.9% along its normal", "values": {"electron_barrier_eV": 1.54, "hole_barrier_eV": 4.95, "work_of_separation_J_per_m2": 1.3, "shortest_distance_across_A": 1.85, "interface_dipole_eV": 0.17}, "standard_errors": {}, "definitions": {"electron_barrier_eV": "The substrate's conduction edge less the Fermi level.", "hole_barrier_eV": "The Fermi level less the substrate's valence edge.", "work_of_separation_J_per_m2": "The energy to part the interface into two relaxed slabs, with the film still strained.", "shortest_distance_across_A": "The shortest distance between an atom of the substrate and one of the film.", "interface_dipole_eV": "How far joining raises the film's levels against the substrate's, from where a common vacuum level puts them."}, "search": ["the learned potential PET-MAD, with D3's dispersion, relaxed 32 placings, and has a work of separation of 1.66 J/m² for this one", "ZrSiO₄ ends, before relaxing and in one cell of its face, in O₂, Zr₂Si₂O₄ at 1.2 Å, O₂ at 2.4 Å", "TiAl ends, before relaxing and in one cell of its face, in TiAl, TiAl at 2.0 Å", "TiAl's (110) is (100) on the fcc-like axes that are often used for it"], "other_endings": [], "bonding": "shortest distance across 1.85 Å (Al–O, the film's atom first); contacts within 1.17 times their covalent radii and 0.7 Å of both atoms' shortest: Al–O 2.5 per nm² at 1.85–1.86 Å, Ti–O 5.1 per nm² at 1.95–2.50 Å, Ti–Zr 1.3 per nm² at 3.39 Å", "structure": {"cell_A": [[5.99, 6.605, 0.0], [-5.99, 6.605, 0.0], [0.0, 0.0, 44.8]], "symbols": "O O Zr Zr Si Si O O O O O O O O Zr Zr Si Si O O O O O O O O Zr Zr Si Si O O O O O O O O Zr Zr Si Si O O O O O O O O Zr Zr Si Si O O O O O O O O Zr Zr Si Si O O O O O O O O Zr Zr Si Si O O O O O O O O Zr Zr Si Si O O O O O O O O Zr Zr Si Si O O O O O O O O Zr Zr Si Si O O O O O O O O Zr Zr Si Si O O O O O O O O Zr Zr Si Si O O O O O O Ti Al Ti Al Ti Al Ti Al Ti Al Ti Al Ti Al Ti Al Ti Al Ti Al Ti Al Ti Al Ti Al Ti Al Ti Al Ti Al Ti Al Ti Al Ti Al Ti Al Ti Al Ti Al Ti Al Ti Al Ti Al Ti Al Ti Al Ti Al Ti Al Ti Al", "substrate_atoms": 144, "positions_from_the_learned_potential_A": [[-1.24, 9.91, 7.15], [-0.26, 6.6, 7.14], [-4.56, 6.6, 8.36], [-2.92, 9.91, 8.37], [-0.03, 3.3, 8.2], [-1.47, 6.6, 8.2], [1.11, 2.11, 8.19], [-2.6, 7.79, 8.19], [1.11, 4.49, 8.19], [3.39, 5.41, 8.19], [-0.49, 6.6, 9.55], [-1.01, 9.91, 9.55], [-4.09, 6.6, 10.4], [2.59, 3.3, 10.4], [-1.48, 9.91, 11.62], [5.97, 6.61, 11.62], [-3.0, 6.6, 11.62], [1.51, 3.3, 11.62], [4.06, 5.38, 11.62], [0.44, 4.52, 11.62], [-1.93, 7.83, 11.62], [0.44, 2.08, 11.62], [2.57, 3.3, 12.84], [-4.07, 6.61, 12.84], [-1.07, 9.91, 13.7], [-0.42, 6.61, 13.7], [-4.49, 6.61, 14.92], [2.99, 3.3, 14.92], [0.0, 3.3, 14.92], [-1.5, 6.61, 14.92], [1.07, 2.08, 14.92], [-2.57, 7.82, 14.92], [1.07, 4.52, 14.92], [3.42, 5.39, 14.92], [-0.42, 6.61, 16.14], [-1.07, 9.91, 16.14], [-4.07, 6.61, 17.01], [2.57, 3.3, 17.01], [-1.5, 9.91, 18.22], [0.0, 0.0, 18.22], [-2.99, 6.61, 18.22], [1.5, 3.3, 18.22], [4.07, 5.39, 18.22], [0.42, 4.52, 18.22], [-1.92, 7.82, 18.22], [0.42, 2.08, 18.22], [2.57, 3.3, 19.44], [-4.07, 6.61, 19.44], [-1.07, 9.91, 20.31], [-0.42, 6.61, 20.31], [-4.48, 6.61, 21.48], [-2.98, 9.9, 21.46], [-0.01, 3.31, 21.52], [-1.5, 6.6, 21.53], [1.07, 2.09, 21.53], [-2.57, 7.81, 21.52], [1.06, 4.53, 21.54], [3.43, 5.4, 21.57], [-0.47, 6.58, 22.78], [-1.03, 9.84, 22.77], [-4.0, 6.5, 23.59], [2.57, 3.33, 23.52], [-1.55, 9.96, 24.81], [-5.98, 6.61, 24.77], [-2.99, 6.62, 24.85], [1.46, 3.35, 24.68], [4.06, 5.43, 24.6], [0.41, 4.58, 24.73], [-1.94, 7.84, 24.73], [0.42, 2.12, 24.69], [2.53, 3.4, 25.89], [2.09, 6.59, 26.14], [-1.24, 3.3, 7.15], [5.73, 6.6, 7.14], [1.43, 6.6, 8.36], [-2.92, 3.3, 8.37], [-0.03, 9.91, 8.2], [4.52, 6.6, 8.2], [1.11, 8.72, 8.19], [3.39, 7.79, 8.19], [1.11, 11.1, 8.19], [-2.6, 5.41, 8.19], [5.5, 6.6, 9.55], [-1.01, 3.3, 9.55], [1.9, 6.6, 10.4], [2.59, 9.91, 10.4], [-1.48, 3.3, 11.62], [-0.02, 6.61, 11.62], [2.99, 6.6, 11.62], [1.51, 9.91, 11.62], [-1.93, 5.38, 11.62], [0.44, 11.13, 11.62], [4.06, 7.83, 11.62], [0.44, 8.69, 11.62], [2.57, 9.91, 12.84], [1.92, 6.61, 12.84], [-1.07, 3.3, 13.7], [5.57, 6.61, 13.7], [1.5, 6.61, 14.92], [-2.99, 3.3, 14.92], [0.0, 9.91, 14.92], [4.49, 6.61, 14.92], [1.07, 8.69, 14.92], [3.42, 7.82, 14.92], [1.07, 11.13, 14.92], [-2.57, 5.39, 14.92], [5.57, 6.61, 16.14], [-1.07, 3.3, 16.14], [1.92, 6.61, 17.01], [2.57, 9.91, 17.01], [-1.5, 3.3, 18.22], [0.0, 6.61, 18.22], [2.99, 6.61, 18.22], [1.5, 9.91, 18.22], [-1.92, 5.39, 18.22], [0.42, 11.13, 18.22], [4.07, 7.82, 18.22], [0.42, 8.69, 18.22], [2.57, 9.91, 19.44], [1.92, 6.61, 19.44], [-1.07, 3.3, 20.31], [5.57, 6.61, 20.31], [1.49, 6.6, 21.49], [2.99, 9.91, 21.48], [0.0, 9.9, 21.52], [4.49, 6.62, 21.52], [1.08, 8.69, 21.52], [3.42, 7.83, 21.54], [1.07, 11.12, 21.56], [-2.57, 5.38, 21.52], [5.57, 6.68, 22.74], [-1.09, 3.32, 22.75], [1.88, 6.78, 23.67], [2.56, 9.83, 23.67], [-1.48, 3.32, 24.83], [-0.0, 6.68, 24.87], [3.01, 6.62, 24.8], [1.49, 9.95, 24.88], [-1.89, 5.43, 25.22], [0.42, 11.14, 24.72], [4.08, 7.83, 25.11], [0.39, 8.77, 25.26], [2.58, 9.98, 26.09], [-4.16, 6.68, 25.97], [0.67, 4.5, 37.66], [-1.73, 3.18, 37.64], [2.47, 3.84, 35.67], [0.07, 2.52, 35.69], [0.67, 4.5, 33.68], [-4.12, 8.46, 33.68], [2.45, 3.85, 31.71], [0.06, 2.53, 31.7], [0.66, 4.54, 29.69], [-4.15, 8.49, 29.73], [2.57, 3.75, 27.79], [-0.03, 2.64, 27.75], [5.46, 7.14, 37.66], [3.06, 5.82, 37.64], [-4.72, 6.48, 35.67], [-1.13, 11.77, 35.69], [5.46, 7.14, 33.68], [0.67, 11.11, 33.68], [-4.73, 6.49, 31.71], [-1.13, 11.78, 31.71], [5.41, 7.19, 29.73], [0.64, 11.1, 29.7], [-4.75, 6.57, 27.83], [-1.03, 11.72, 27.72], [-1.73, 9.78, 37.66], [-4.12, 8.46, 37.64], [0.07, 9.12, 35.67], [-2.33, 7.8, 35.69], [-1.73, 9.79, 33.68], [-0.53, 7.14, 33.68], [0.09, 9.12, 31.72], [-2.33, 7.8, 31.7], [-1.7, 9.76, 29.78], [-0.53, 7.14, 29.74], [0.0, 9.05, 27.65], [-2.28, 7.8, 27.91], [-2.93, 5.82, 37.66], [0.67, 11.1, 37.64], [-1.13, 5.16, 35.67], [2.46, 10.45, 35.69], [-2.93, 5.82, 33.68], [-1.73, 3.18, 33.68], [-1.13, 5.16, 31.72], [2.47, 10.44, 31.67], [-2.92, 5.79, 29.71], [-1.73, 3.17, 29.66], [-1.16, 5.25, 27.6], [2.41, 10.42, 27.88], [1.86, 8.46, 37.66], [-0.53, 7.14, 37.64], [3.66, 7.8, 35.67], [1.27, 6.48, 35.69], [1.87, 8.46, 33.68], [3.06, 5.82, 33.68], [3.66, 7.8, 31.71], [1.27, 6.48, 31.68], [1.88, 8.42, 29.67], [3.09, 5.83, 29.64], [3.74, 7.74, 27.48], [1.2, 6.47, 27.77]], "relaxed_positions_A": [[-1.24, 9.91, 7.15], [-0.26, 6.6, 7.14], [-4.56, 6.6, 8.36], [-2.92, 9.91, 8.37], [-0.03, 3.3, 8.2], [-1.47, 6.6, 8.2], [1.11, 2.11, 8.19], [-2.6, 7.79, 8.19], [1.11, 4.49, 8.19], [3.39, 5.41, 8.19], [-0.49, 6.6, 9.55], [-1.01, 9.91, 9.55], [-4.09, 6.6, 10.4], [2.59, 3.3, 10.4], [-1.48, 9.91, 11.62], [5.97, 6.61, 11.62], [-3.0, 6.6, 11.62], [1.51, 3.3, 11.62], [4.06, 5.38, 11.62], [0.44, 4.52, 11.62], [-1.93, 7.83, 11.62], [0.44, 2.08, 11.62], [2.57, 3.3, 12.84], [-4.07, 6.61, 12.84], [-1.07, 9.91, 13.7], [-0.42, 6.61, 13.7], [-4.49, 6.61, 14.92], [2.99, 3.3, 14.92], [0.0, 3.3, 14.92], [-1.5, 6.61, 14.92], [1.07, 2.08, 14.92], [-2.57, 7.82, 14.92], [1.07, 4.52, 14.92], [3.42, 5.39, 14.92], [-0.42, 6.61, 16.14], [-1.07, 9.91, 16.14], [-4.07, 6.61, 17.01], [2.57, 3.3, 17.01], [-1.5, 9.91, 18.22], [0.0, 0.0, 18.22], [-2.99, 6.61, 18.22], [1.5, 3.3, 18.22], [4.07, 5.39, 18.22], [0.42, 4.52, 18.22], [-1.92, 7.82, 18.22], [0.42, 2.08, 18.22], [2.57, 3.3, 19.44], [-4.07, 6.61, 19.44], [-1.07, 9.91, 20.31], [-0.42, 6.61, 20.31], [-4.49, 6.62, 21.53], [-2.98, 9.9, 21.51], [-0.01, 3.31, 21.53], [-1.5, 6.6, 21.53], [1.07, 2.1, 21.52], [-2.58, 7.82, 21.5], [1.06, 4.53, 21.53], [3.42, 5.4, 21.55], [-0.44, 6.6, 22.76], [-1.05, 9.84, 22.76], [-4.0, 6.55, 23.58], [2.55, 3.32, 23.53], [-1.57, 9.98, 24.87], [-5.98, 6.62, 24.83], [-2.99, 6.64, 24.85], [1.45, 3.36, 24.71], [4.05, 5.45, 24.63], [0.37, 4.57, 24.69], [-1.94, 7.86, 24.74], [0.4, 2.12, 24.7], [2.52, 3.47, 25.91], [1.94, 6.52, 26.07], [-1.24, 3.3, 7.15], [5.73, 6.6, 7.14], [1.43, 6.6, 8.36], [-2.92, 3.3, 8.37], [-0.03, 9.91, 8.2], [4.52, 6.6, 8.2], [1.11, 8.72, 8.19], [3.39, 7.79, 8.19], [1.11, 11.1, 8.19], [-2.6, 5.41, 8.19], [5.5, 6.6, 9.55], [-1.01, 3.3, 9.55], [1.9, 6.6, 10.4], [2.59, 9.91, 10.4], [-1.48, 3.3, 11.62], [-0.02, 6.61, 11.62], [2.99, 6.6, 11.62], [1.51, 9.91, 11.62], [-1.93, 5.38, 11.62], [0.44, 11.13, 11.62], [4.06, 7.83, 11.62], [0.44, 8.69, 11.62], [2.57, 9.91, 12.84], [1.92, 6.61, 12.84], [-1.07, 3.3, 13.7], [5.57, 6.61, 13.7], [1.5, 6.61, 14.92], [-2.99, 3.3, 14.92], [0.0, 9.91, 14.92], [4.49, 6.61, 14.92], [1.07, 8.69, 14.92], [3.42, 7.82, 14.92], [1.07, 11.13, 14.92], [-2.57, 5.39, 14.92], [5.57, 6.61, 16.14], [-1.07, 3.3, 16.14], [1.92, 6.61, 17.01], [2.57, 9.91, 17.01], [-1.5, 3.3, 18.22], [0.0, 6.61, 18.22], [2.99, 6.61, 18.22], [1.5, 9.91, 18.22], [-1.92, 5.39, 18.22], [0.42, 11.13, 18.22], [4.07, 7.82, 18.22], [0.42, 8.69, 18.22], [2.57, 9.91, 19.44], [1.92, 6.61, 19.44], [-1.07, 3.3, 20.31], [5.57, 6.61, 20.31], [1.49, 6.61, 21.53], [2.98, 9.91, 21.52], [-0.0, 9.9, 21.54], [4.49, 6.62, 21.53], [1.07, 8.69, 21.51], [3.41, 7.83, 21.51], [1.07, 11.13, 21.54], [-2.57, 5.38, 21.52], [5.56, 6.69, 22.74], [-1.11, 3.31, 22.74], [1.9, 6.8, 23.65], [2.54, 9.82, 23.66], [-1.5, 3.33, 24.82], [0.01, 6.68, 24.89], [2.99, 6.63, 24.84], [1.48, 9.98, 24.89], [-1.88, 5.45, 25.12], [0.4, 11.15, 24.68], [4.04, 7.85, 25.18], [0.41, 8.79, 25.3], [2.6, 10.12, 26.06], [-4.17, 6.64, 25.97], [0.76, 4.47, 37.75], [-1.64, 3.15, 37.74], [2.56, 3.81, 35.77], [0.16, 2.49, 35.79], [0.76, 4.48, 33.77], [-4.03, 8.44, 33.78], [2.55, 3.84, 31.8], [0.15, 2.51, 31.79], [0.76, 4.51, 29.78], [-4.05, 8.46, 29.82], [2.72, 3.69, 27.84], [0.13, 2.59, 27.88], [5.55, 7.12, 37.75], [3.15, 5.79, 37.74], [-4.63, 6.45, 35.77], [-1.04, 11.74, 35.79], [5.55, 7.12, 33.77], [0.76, 11.08, 33.78], [-4.64, 6.45, 31.8], [-1.04, 11.75, 31.79], [5.53, 7.17, 29.85], [0.74, 11.07, 29.76], [-4.69, 6.55, 27.88], [-0.96, 11.7, 27.8], [-1.64, 9.76, 37.75], [-4.03, 8.44, 37.74], [0.16, 9.1, 35.77], [-2.24, 7.78, 35.79], [-1.64, 9.76, 33.77], [-0.44, 7.12, 33.78], [0.17, 9.1, 31.82], [-2.24, 7.76, 31.81], [-1.61, 9.71, 29.91], [-0.43, 7.11, 29.82], [0.02, 9.06, 27.72], [-2.22, 7.77, 28.01], [-2.84, 5.79, 37.75], [0.76, 11.08, 37.74], [-1.04, 5.13, 35.77], [2.56, 10.42, 35.79], [-2.84, 5.8, 33.77], [-1.64, 3.15, 33.78], [-1.04, 5.13, 31.82], [2.56, 10.41, 31.76], [-2.84, 5.78, 29.81], [-1.64, 3.15, 29.75], [-1.07, 5.22, 27.75], [2.49, 10.39, 27.88], [1.96, 8.44, 37.75], [-0.44, 7.12, 37.74], [3.75, 7.77, 35.77], [1.36, 6.46, 35.79], [1.96, 8.44, 33.77], [3.15, 5.8, 33.78], [3.75, 7.77, 31.8], [1.37, 6.46, 31.76], [1.96, 8.41, 29.72], [3.19, 5.79, 29.7], [3.94, 7.7, 27.68], [1.32, 6.44, 27.82]], "largest_force_eV_per_A": 0.046}, "run_times": ["structure search with the learned potential PET-MAD and D3 (204 atoms): 431 s on 16 vCPUs (AMD EPYC).", "r²SCAN+rVV10 potentials and edges of a bulk crystal in our DFT code (12 atoms): 5 s on 16 vCPUs (AMD EPYC).", "HSE06 band edges of a bulk crystal in our DFT code (12 atoms): 9 s on 16 vCPUs (AMD EPYC).", "r²SCAN+rVV10 relaxation of a slab in our DFT code, 3 runs (60 to 204 atoms): 45 to 1,186 s each on 16 vCPUs (Intel Xeon).", "r²SCAN+rVV10 single point of a slab in our DFT code, 3 runs (60 to 204 atoms): 84 to 460 s each on 16 vCPUs (Intel Xeon)."]}